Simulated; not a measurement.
{"series": "Ideal strengths of zinc-blende BeTe", "what_changes": "the load", "about": "These values are gathered from the members' own records, and the series may have further members that aren't given here. A pair of members is compared in the methods that have both. The methods disagree on it if two put it in opposite orders, each by more than any stated margin, and it's otherwise too close to tell if one is within that margin. Signs are counted likewise. A percentage is null where the mean size is within the margin. Agreement between methods doesn't show that they're right.", "quantities": [{"quantity": "the peak stress, in GPa", "methods_and_checks": [{"for": ["tension along [1 0 0]", "tension along [1 1 0]", "tension along [1 1 1]"], "about": "The ideal strength is the first peak of the true stress against the engineering strain, along a path that keeps the cell's periodicity and the symmetry that the load leaves. It is an upper bound for a crystal with no defects, and real ones usually fail far below it. Each functional followed its own path in VASP 6.6.1 (a patched build), but any value of HSE06's is an estimate from a single point. On the cases calculated so far, the main method missed its check against published measurements, most of them taken from abstracts or at second hand: the limit in tension should be at least the strength of the best whiskers, nanowires and sheets, and was 2.4 times that at the median of 31 axes. But it was over 10% below in 5, mostly fcc metals along [1 1 0], whose measurements are themselves doubtful. Over all, the order was right in 84% of the pairs whose measurements differ by over 30%."}, {"for": ["shear on (1 1 1) along [-1 -1 2]", "shear on (1 1 1) along [1 -1 0]", "shear on (1 1 1) along [1 1 -2]"], "about": "The ideal strength is the first peak of the true stress against the engineering strain, along a path that keeps the cell's periodicity and the symmetry that the load leaves. It is an upper bound for a crystal with no defects, and real ones usually fail far below it. Each functional followed its own path in VASP 6.6.1 (a patched build), but any value of HSE06's is an estimate from a single point. On the cases calculated so far, the main method missed its check against published measurements, most of them taken from abstracts or at second hand: a crystal's lowest limit in shear differed from the stress at an indenter's first pop-in by 38% (1.9 GPa) at the median of 22 crystals, and was the higher in 12, and the order was right in 83% of the pairs whose measurements differ by over 30%."}], "members": [{"member": "tension along [1 0 0]", "note": "In r²SCAN the path becomes unstable at about 27.9% strain and 20.7 GPa, which is 81% of its highest stress, by a soft phonon at q = (0, 1, 0). Beyond that the crystal would leave this path. It may fail there, or turn into a less symmetric form that carries more, which wasn't followed.", "r2SCAN": 25.5, "PBEsol": 24.7, "RPBE": 22.4, "HSE06": 26.8}, {"member": "tension along [1 1 0]", "r2SCAN": 11.7, "PBEsol": 12.1, "RPBE": 10.7, "HSE06": 12.3}, {"member": "tension along [1 1 1]", "r2SCAN": 9.76, "PBEsol": 11.0, "RPBE": 8.49, "HSE06": 10.3}, {"member": "shear on (1 1 1) along [-1 -1 2]", "r2SCAN": 10.8, "PBEsol": 11.0, "RPBE": 9.69, "HSE06": 11.1}, {"member": "shear on (1 1 1) along [1 -1 0]", "r2SCAN": 7.88, "PBEsol": 7.03, "RPBE": 7.27, "HSE06": 8.12}, {"member": "shear on (1 1 1) along [1 1 -2]", "note": "The peak is far out, so a distortion that the path forbids may well set in much earlier.", "r2SCAN": 7.1, "PBEsol": 6.27, "RPBE": 6.57, "HSE06": 7.21}], "agreement": {"margin": 0.2, "all methods": {"on_each_member's_sign": {"agree": 6, "disagree": 0}, "on_each_pair's_order": {"agree": 14, "disagree": 0, "too_close_to_tell": 1}}, "PBEsol against r2SCAN": {"on_each_member's_sign": {"agree": 6, "disagree": 0}, "on_each_pair's_order": {"agree": 14, "disagree": 0, "too_close_to_tell": 1}, "mean_difference": -0.107, "mean_absolute_difference_as_percent_of_the_mean_size": 5.9, "mean_absolute_difference_in_changes_between_members_as_percent_of_their_mean_size": 14.5}, "RPBE against r2SCAN": {"on_each_member's_sign": {"agree": 6, "disagree": 0}, "on_each_pair's_order": {"agree": 15, "disagree": 0}, "mean_difference": -1.27, "mean_absolute_difference_as_percent_of_the_mean_size": 10.5, "mean_absolute_difference_in_changes_between_members_as_percent_of_their_mean_size": 14.3}, "HSE06 against r2SCAN": {"on_each_member's_sign": {"agree": 6, "disagree": 0}, "on_each_pair's_order": {"agree": 15, "disagree": 0}, "mean_difference": 0.515, "mean_absolute_difference_as_percent_of_the_mean_size": 4.2, "mean_absolute_difference_in_changes_between_members_as_percent_of_their_mean_size": 7.0}}}, {"quantity": "the strain at the peak, in per cent", "methods_and_checks": [{"for": ["tension along [1 0 0]", "tension along [1 1 0]", "tension along [1 1 1]"], "about": "The ideal strength is the first peak of the true stress against the engineering strain, along a path that keeps the cell's periodicity and the symmetry that the load leaves. It is an upper bound for a crystal with no defects, and real ones usually fail far below it. Each functional followed its own path in VASP 6.6.1 (a patched build), but any value of HSE06's is an estimate from a single point. On the cases calculated so far, the main method missed its check against published measurements, most of them taken from abstracts or at second hand: the limit in tension should be at least the strength of the best whiskers, nanowires and sheets, and was 2.4 times that at the median of 31 axes. But it was over 10% below in 5, mostly fcc metals along [1 1 0], whose measurements are themselves doubtful. Over all, the order was right in 84% of the pairs whose measurements differ by over 30%."}, {"for": ["shear on (1 1 1) along [-1 -1 2]", "shear on (1 1 1) along [1 -1 0]", "shear on (1 1 1) along [1 1 -2]"], "about": "The ideal strength is the first peak of the true stress against the engineering strain, along a path that keeps the cell's periodicity and the symmetry that the load leaves. It is an upper bound for a crystal with no defects, and real ones usually fail far below it. Each functional followed its own path in VASP 6.6.1 (a patched build), but any value of HSE06's is an estimate from a single point. On the cases calculated so far, the main method missed its check against published measurements, most of them taken from abstracts or at second hand: a crystal's lowest limit in shear differed from the stress at an indenter's first pop-in by 38% (1.9 GPa) at the median of 22 crystals, and was the higher in 12, and the order was right in 83% of the pairs whose measurements differ by over 30%."}], "members": [{"member": "tension along [1 0 0]", "note": "In r²SCAN the path becomes unstable at about 27.9% strain and 20.7 GPa, which is 81% of its highest stress, by a soft phonon at q = (0, 1, 0). Beyond that the crystal would leave this path. It may fail there, or turn into a less symmetric form that carries more, which wasn't followed.", "r2SCAN": 47.5, "PBEsol": 45.0, "RPBE": 45.0}, {"member": "tension along [1 1 0]", "r2SCAN": 25.0, "PBEsol": 27.5, "RPBE": 25.0}, {"member": "tension along [1 1 1]", "r2SCAN": 12.5, "PBEsol": 15.0, "RPBE": 12.5}, {"member": "shear on (1 1 1) along [-1 -1 2]", "r2SCAN": 29.8, "PBEsol": 32.4, "RPBE": 29.0}, {"member": "shear on (1 1 1) along [1 -1 0]", "r2SCAN": 38.5, "PBEsol": 38.5, "RPBE": 36.8}, {"member": "shear on (1 1 1) along [1 1 -2]", "note": "The peak is far out, so a distortion that the path forbids may well set in much earlier.", "r2SCAN": 45.5, "PBEsol": 52.5, "RPBE": 45.5}], "agreement": {"margin": 2.0, "all methods": {"on_each_member's_sign": {"agree": 6, "disagree": 0}, "on_each_pair's_order": {"agree": 14, "disagree": 0, "too_close_to_tell": 1}}, "PBEsol against r2SCAN": {"on_each_member's_sign": {"agree": 6, "disagree": 0}, "on_each_pair's_order": {"agree": 14, "disagree": 0, "too_close_to_tell": 1}, "mean_difference": 2.02, "mean_absolute_difference_as_percent_of_the_mean_size": 8.6, "mean_absolute_difference_in_changes_between_members_as_percent_of_their_mean_size": 22.6}, "RPBE against r2SCAN": {"on_each_member's_sign": {"agree": 6, "disagree": 0}, "on_each_pair's_order": {"agree": 14, "disagree": 0, "too_close_to_tell": 1}, "mean_difference": -0.833, "mean_absolute_difference_as_percent_of_the_mean_size": 2.5, "mean_absolute_difference_in_changes_between_members_as_percent_of_their_mean_size": 7.5}}}]}